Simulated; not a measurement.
{"material": "F-43m NiMnSb(111) on R-3m TlBiS₂(0001)", "family": "metals on semiconductors and insulators", "design": {"substrate": "TlBiS2", "film": "NiMnSb", "fit": 1}, "method": "One abrupt interface between two stoichiometric slabs in vacuum, at 0 K, with the film strained to the substrate. Indices are on the axes of each space group's standard setting. Each crystal was relaxed beforehand in r²SCAN+rVV10 in VASP. The learned potential PET-MAD ranked its faces and endings, and with D3 chose the arrangement, and but for magnetic metals and some other magnets set the film's thinning and inner displacements and each slab's far face, which DFT holds as they are. r²SCAN+rVV10 in our DFT code (PAW, 480 eV, dipole correction) relaxed up to 6 Å on each side of the interface, and the same atoms of each slab alone, for up to three pairs of endings. The values are those of the pair with the highest work of separation less the cost of its two cuts, which is the potential's less what the bare slabs gain in DFT. Band edges are those of the unstrained bulk crystals in HSE06, plus any spin–orbit shift, lined up by the atoms' potentials in each slab's middle, and followed to the interface along any field there. The spin–orbit shifts of TlBiS₂ are HSE06's own, on that build. They're how far the whole zone's edges move, against the mean potential, when the coupling is turned on.", "check_against_measurements": {"summary": "The barriers were compared with published measurements on 249 pairs, whatever face was measured and with a pair's two barriers related by its measured gap, and were 0.45 eV off for electrons and 0.53 for holes (root mean square), with the largest misses on wide gaps. Their differences between two substrates under one metal beat predicting none, though for electrons only narrowly without the gaps of over 5 eV, but those between two metals on one substrate didn't: they were 0.44 eV off against 0.38, though 70% of those measured at 0.2 eV or more had the right sign. The works were compared with those of 62 pairs, mostly from liquid drops on ceramics or glass and then raised by 28% (the median by which the solid metals' calculated surface energies exceed their liquids' measured surface tensions), and were 0.76 J/m² too high on average, most of all on nitrides, SiC and diamond, and their differences were worse than predicting none (1.04 against 0.54 J/m²). The dipole is unchecked. Where two metals' barriers were calculated to differ by 0.65 eV or more, the measured difference was typically a third of that, so a ranking of metals is the calculation's, and may not hold in real contacts. The 25 electron barriers that were calculated at 0.6 eV or less, with 1.5 eV or more for holes, were 0.5 eV too low on average. About a fifth of the library was added after this comparison: most of its magnets, ordered alloys and semimetals, every crystal of over 24 atoms, and those with Pr, Nd or a noble gas. Eleven electron barriers with those metals, seven of them Cr's, were then 0.77 eV off, or 0.43 without Cr on BN, which was 2.2 eV too low. Three more were stopped unfinished.", "properties": {"electron barrier": {"bar": "missed, with an error in a change of substrate of 0.63 eV, against a bar of 0.40 and 1.31 for predicting no change", "least_change_taken_as_resolved": "0.65 eV"}, "hole barrier": {"bar": "missed, with an error in a change of substrate of 0.80 eV, against a bar of 0.40 and 1.71 for predicting no change", "least_change_taken_as_resolved": "0.8 eV"}}, "failed": {"a barrier's change between two metals on one substrate": "an error of 0.44 eV, against a bar of 0.40 and 0.38 for predicting no change", "work of separation": "an error in a change of 1.04 J/m², against a bar of 0.45 and 0.54 for predicting no change"}}, "known_limit": "Against measurements of liquid metals on crystals with a gap, this method's works of separation did worse than predicting no change. They are those of ideal, clean faces, and can be many times the measured ones, above all on diamond, SiC and nitrides. Our DFT code often warns that a k-mesh, which is shifted off Γ, lacks the crystal's symmetry. For 107 bulk crystals with that warning, the HSE06 gaps were within 0.1 eV of VASP's. Its effect on the slabs is untested.", "warnings": ["r²SCAN often makes a magnetic metal's moments too large, as it may NiMnSb's.", "Nothing tests how far the two crystals would react in time, or whether this interface could be grown. Other faces, endings or oxygen contents can give very different values."], "caution": "Some of these results are doubtful; see the notes after them.", "substrate": {"formula": "TlBiS2", "space_group": "R-3m", "lattice_lengths_A": [4.101, 4.101, 22.053], "face": "(0001)", "cells_in_the_ending": 2, "outer_planes_before_relaxing": "Tl, S₂ at 2.1 Å", "on_the_relaxed_bare_face": "each element's outermost atom lies at a depth of 0.0 Å for Tl, 1.8 Å for S and 3.3 Å for Bi", "hse06_gap_eV": 0.23, "r2scan_rvv10_gap_without_spin_orbit_coupling_eV": 0.58, "spin_orbit_coupling_included": true, "bare_ionisation_energy_eV": 4.29, "bare_electron_affinity_eV": 4.05}, "film": {"formula": "NiMnSb", "space_group": "F-43m", "lattice_lengths_A": [5.867, 5.867, 5.867], "face": "(111)", "cells_in_the_ending": 1, "outer_planes_before_relaxing": "Mn, Ni at 0.8 Å, Sb at 1.7 Å", "on_the_relaxed_bare_face": "each element's outermost atom lies at a depth of 0.0 Å for Mn, 0.8 Å for Ni and 1.6 Å for Sb", "note": "The lattice lengths are the unstrained crystal's, and the bare levels the strained film's.", "bare_work_function_eV": 4.01}, "fit": "2 cells of NiMnSb(111) on 2 of TlBiS₂(0001), with [01-1] along [11-20], in 29.1 Å² and 48 atoms; the film is strained by −1.1% and −1.1% in the plane and +1.3% along its normal", "values": {"electron_barrier_eV": null, "hole_barrier_eV": null, "work_of_separation_J_per_m2": 1.56, "shortest_distance_across_A": 2.19, "interface_dipole_eV": null}, "standard_errors": {"electron_barrier_eV": null, "hole_barrier_eV": null, "interface_dipole_eV": null}, "definitions": {"electron_barrier_eV": "The substrate's conduction edge less the Fermi level.", "hole_barrier_eV": "The Fermi level less the substrate's valence edge.", "work_of_separation_J_per_m2": "The energy to part the interface into two relaxed slabs, with the film still strained.", "shortest_distance_across_A": "The shortest distance between an atom of the substrate and one of the film.", "interface_dipole_eV": "How far joining raises the film's levels against the substrate's, from where a common vacuum level puts them.", "standard_errors": "Rough allowances for tied endings, a field in a slab, charge in r²SCAN's bands or a semimetal's gap on the k-mesh. They aren't statistical, and leave out the method's own error."}, "search": ["the learned potential PET-MAD, with D3's dispersion, relaxed 32 placings, and has a work of separation of 2.00 J/m² for this one", "TlBiS₂(0001) is made neutral by a partly filled outer plane, and ends, before relaxing and in 2 cells of its face, in Tl, S₂ at 2.1 Å", "NiMnSb ends, before relaxing and in one cell of its face, in Mn, Ni at 0.8 Å, Sb at 1.7 Å", "the potential has no spin, and was given Ti in place of Mn", "in the search, magnetic NiMnSb kept its bulk's structure throughout"], "other_endings": [], "bonding": "shortest distance across 2.19 Å (Ni–S, the film's atom first); contacts within 1.17 times their covalent radii and 0.7 Å of both atoms' shortest: Ni–S 3.4 per nm² at 2.19 Å, Mn–S 13.7 per nm² at 2.37–2.66 Å, Ni–Tl 3.4 per nm² at 2.69 Å, Mn–Tl 6.9 per nm² at 2.87–2.90 Å", "magnetism": ["bulk NiMnSb is ferromagnetic, with 3.9 µB on Mn and 4.0 µB for each formula unit, which came lowest from 9 collinear starts in VASP's r²SCAN before it was relaxed, by 77 meV for each magnetic atom; longer and non-collinear orders weren't tried, and the real crystal's may differ", "in our DFT code's spheres, which differ from VASP's, its magnetic atoms nearest the interface have 3.7 to 4.1 µB on Mn, against 4.0 µB on Mn at the bare face; inside the slab they have 3.8 µB on Mn", "with spins started as in the bulk, the joined cell has 32.0 µB, and its parts 32.4"], "moments_of_the_structures_atoms_bohr_magnetons": [0.0, -0.0, 0.0, 0.0, -0.0, -0.0, 0.0, -0.0, 0.0, 0.0, -0.0, 0.0, 0.0, -0.0, -0.0, 0.0, 0.0, 0.01, -0.01, -0.0, 0.01, -0.0, -0.01, -0.01, -0.09, 0.14, 3.78, -0.06, 0.23, 3.83, -0.05, 0.2, 3.78, -0.07, 0.05, 4.13, -0.1, 0.13, 3.78, -0.06, 0.23, 3.85, -0.05, 0.23, 3.82, -0.06, 0.23, 3.68], "structure": {"cell_A": [[-2.05, 3.551, 0.0], [-6.151, -3.551, 0.0], [0.0, 0.0, 48.0]], "symbols": "Tl S S Bi Bi S S Tl Tl S S Bi Bi S S Tl Tl S S Bi Bi S S Tl Sb Ni Mn Sb Ni Mn Sb Ni Mn Sb Ni Mn Sb Ni Mn Sb Ni Mn Sb Ni Mn Sb Ni Mn", "substrate_atoms": 24, "positions_from_the_learned_potential_A": [[-4.15, -0.03, 6.81], [-6.1, -1.15, 8.71], [-2.12, -1.22, 8.65], [-2.06, 1.18, 10.25], [-4.12, -2.37, 10.24], [-4.04, 0.04, 11.83], [-0.07, -0.03, 11.79], [-4.1, 2.37, 13.93], [-6.15, -1.18, 13.93], [-6.15, 1.18, 16.03], [-2.05, 1.18, 16.03], [-8.2, -0.0, 17.6], [-4.1, -0.0, 17.6], [-4.1, 2.37, 19.17], [-6.15, -1.18, 19.17], [-2.05, 1.18, 21.28], [-6.15, 1.18, 21.28], [-4.19, -0.05, 23.45], [-6.1, -3.51, 23.51], [-6.18, -1.19, 24.87], [-2.27, -1.29, 25.21], [-2.14, 1.16, 26.65], [-5.63, -3.19, 27.94], [-4.37, -0.25, 27.31], [-5.85, -1.14, 41.19], [-7.9, 0.04, 40.33], [-5.85, 1.23, 39.47], [-7.9, 0.04, 37.76], [-5.85, 1.23, 36.9], [-5.85, -1.14, 36.04], [-1.74, 1.23, 34.33], [-5.85, -1.14, 33.47], [-7.9, 0.04, 32.61], [-5.85, -1.14, 30.9], [-7.9, 0.04, 30.04], [-1.74, 1.23, 29.18], [-3.8, 2.41, 41.19], [-3.8, 0.04, 40.33], [-1.74, 1.23, 39.47], [-3.8, 0.04, 37.76], [-1.74, 1.23, 36.9], [-3.8, 2.41, 36.04], [-5.85, 1.23, 34.33], [-3.8, 2.41, 33.47], [-3.8, 0.04, 32.61], [-3.8, 2.41, 30.9], [-3.8, 0.04, 30.04], [-5.85, 1.23, 29.18]], "relaxed_positions_A": [[-4.15, -0.03, 6.81], [-6.1, -1.15, 8.71], [-2.12, -1.22, 8.65], [-2.06, 1.18, 10.25], [-4.12, -2.37, 10.24], [-4.04, 0.04, 11.83], [-0.07, -0.03, 11.79], [-4.1, 2.37, 13.93], [-6.15, -1.18, 13.93], [-6.15, 1.18, 16.03], [-2.05, 1.18, 16.03], [-8.2, 0.0, 17.6], [-4.1, 0.0, 17.6], [-4.1, 2.37, 19.17], [-6.15, -1.18, 19.17], [-2.05, 1.18, 21.28], [-6.15, 1.18, 21.28], [-4.19, -0.06, 23.34], [-6.1, -3.51, 23.43], [-6.16, -1.19, 24.88], [-2.28, -1.33, 25.06], [-2.13, 1.11, 26.36], [-5.53, -3.26, 28.01], [-4.4, -0.27, 27.43], [-5.85, -1.13, 41.21], [-7.9, 0.05, 40.35], [-5.85, 1.24, 39.49], [-7.9, 0.05, 37.78], [-5.85, 1.24, 36.92], [-5.85, -1.13, 36.06], [-1.75, 1.24, 34.35], [-5.85, -1.13, 33.53], [-7.92, 0.05, 32.66], [-5.86, -1.13, 31.03], [-7.93, 0.05, 30.16], [-1.63, 1.32, 28.82], [-3.8, 2.42, 41.21], [-3.8, 0.05, 40.35], [-1.75, 1.24, 39.49], [-3.8, 0.05, 37.78], [-1.75, 1.24, 36.92], [-3.8, 2.42, 36.06], [-5.85, 1.24, 34.35], [-3.81, 2.42, 33.48], [-3.78, 0.06, 32.6], [-3.81, 2.42, 30.88], [-3.8, 0.06, 30.03], [-5.89, 1.22, 29.38]], "largest_force_eV_per_A": 0.071}, "notes_on_the_results": {"warnings": ["TlBiS₂'s bare levels, and so the dipole, are those of its partly filled plane, and may be far from a real surface's. So may the line-up, where the crystals hardly bond.", "Spin–orbit coupling may close or invert TlBiS₂'s gap, so its edges may be out by a few tenths of an eV.", "The Fermi level has reached r²SCAN's own conduction band, whose carriers hold it back, so the barriers are less sure. The edges are read just behind the relaxed atoms.", "The joined cell has rearranged, moving an atom of S in TlBiS₂ by 2.2 Å, and another search could end elsewhere.", "The crystals have begun to react or mix, and the values include that. These atoms have lost at least half of their shortest bonds to their own crystal, and are bonded to the other: 1 S of TlBiS₂ (from Bi to Ni).", "The comparison with measurements had no search of the whole zone, and took every spin–orbit shift from r²SCAN, so it doesn't test how the edges of TlBiS₂ are found here."], "why_null": "Values of electron_barrier_eV, hole_barrier_eV and interface_dipole_eV that aren't known to be sound are left out."}, "run_times": ["structure search with the learned potential PET-MAD and D3 (48 atoms): 145 s on 16 vCPUs (AMD EPYC).", "r²SCAN+rVV10 potentials and edges of a bulk crystal in our DFT code (4 atoms): 7 s on 16 vCPUs (Intel Xeon).", "HSE06 band edges of a bulk crystal in our DFT code (4 atoms): 9 s on 16 vCPUs (Intel Xeon).", "r²SCAN+rVV10 relaxation of a slab in our DFT code, 3 runs (24 to 48 atoms): 18 to 200 s each on 16 vCPUs (AMD EPYC).", "r²SCAN+rVV10 single point of a slab in our DFT code, 3 runs (24 to 48 atoms): 34 to 283 s each on 16 vCPUs (Intel Xeon).", "HSE06 band edges of TlBiS₂, at listed points and over the zone, in our DFT code (4 atoms): 13 s on 16 vCPUs (AMD EPYC).", "HSE06 band edges of TlBiS₂ over the zone, without and with spin–orbit coupling, each started from r²SCAN, in our DFT code (4 atoms): 46 s on 16 vCPUs (Intel Xeon)."]}